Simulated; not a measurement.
{"material": "P-6m2 MoP(10-10) on I4mm Pb₂ZrTiO₆(100) [perovskite (110)]", "family": "metals on semiconductors and insulators", "design": {"substrate": "Pb2ZrTiO6", "film": "MoP", "fit": 1}, "method": "One abrupt interface between two stoichiometric slabs in vacuum, at 0 K, with the film strained to the substrate. Indices are on the axes of each space group's standard setting. Each crystal was relaxed beforehand in r²SCAN+rVV10 in VASP. The learned potential PET-MAD ranked its faces and endings, and with D3 chose the arrangement, and but for magnetic metals and some other magnets set the film's thinning and inner displacements and each slab's far face, which DFT holds as they are. r²SCAN+rVV10 in our DFT code (PAW, 480 eV, dipole correction) relaxed up to 6 Å on each side of the interface, and the same atoms of each slab alone, for up to three pairs of endings. The values are those of the pair with the highest work of separation less the cost of its two cuts, which is the potential's less what the bare slabs gain in DFT. That pair's bare substrate is then looked up in a table, made once beforehand, of the slabs that this library's calculations relaxed for the same cut of that face. The lowest in the same cell and on the same k-mesh is taken, unless one on another mesh, or in a smaller cell that tiles this one, is clearly lower. Any with more paired anions is passed over. The table's slab is run as it stands, in this cell and on this k-mesh, and here it's 0.26 J/m² lower than the search's own. So the work of separation, the substrate's bare levels and the dipole are that slab's. The bare film is the search's own, and may not be its lowest. The field that carries the joined cell's band edges to the interface is still fitted with the search's own slab. Band edges are those of the unstrained bulk crystals in HSE06, plus any spin–orbit shift, lined up by the atoms' potentials in each slab's middle, and followed to the interface along any field there. The spin–orbit shifts of Pb₂ZrTiO₆ are HSE06's own, on that build. They're how far the whole zone's edges move, against the mean potential, when the coupling is turned on.", "check_against_measurements": {"summary": "The barriers were compared with published measurements on 249 pairs, whatever face was measured and with a pair's two barriers related by its measured gap, and were 0.45 eV off for electrons and 0.53 for holes (root mean square), with the largest misses on wide gaps. Their differences between two substrates under one metal beat predicting none, though for electrons only narrowly without the gaps of over 5 eV, but those between two metals on one substrate didn't: they were 0.44 eV off against 0.38, though 70% of those measured at 0.2 eV or more had the right sign. The works were compared with those of 62 pairs, mostly from liquid drops on ceramics or glass and then raised by 28% (the median by which the solid metals' calculated surface energies exceed their liquids' measured surface tensions), and were 0.76 J/m² too high on average, most of all on nitrides, SiC and diamond, and their differences were worse than predicting none (1.04 against 0.54 J/m²). The dipole is unchecked. Where two metals' barriers were calculated to differ by 0.65 eV or more, the measured difference was typically a third of that, so a ranking of metals is the calculation's, and may not hold in real contacts. The 25 electron barriers that were calculated at 0.6 eV or less, with 1.5 eV or more for holes, were 0.5 eV too low on average. About a fifth of the library was added after this comparison: most of its magnets, ordered alloys and semimetals, every crystal of over 24 atoms, and those with Pr, Nd or a noble gas. Eleven electron barriers with those metals, seven of them Cr's, were then 0.77 eV off, or 0.43 without Cr on BN, which was 2.2 eV too low. Three more were stopped unfinished.", "properties": {"electron barrier": {"bar": "missed, with an error in a change of substrate of 0.63 eV, against a bar of 0.40 and 1.31 for predicting no change", "least_change_taken_as_resolved": "0.65 eV"}, "hole barrier": {"bar": "missed, with an error in a change of substrate of 0.80 eV, against a bar of 0.40 and 1.71 for predicting no change", "least_change_taken_as_resolved": "0.8 eV"}}, "failed": {"a barrier's change between two metals on one substrate": "an error of 0.44 eV, against a bar of 0.40 and 0.38 for predicting no change", "work of separation": "an error in a change of 1.04 J/m², against a bar of 0.45 and 0.54 for predicting no change"}}, "known_limit": "Against measurements of liquid metals on crystals with a gap, this method's works of separation did worse than predicting no change. They are those of ideal, clean faces, and can be many times the measured ones, above all on diamond, SiC and nitrides. Our DFT code often warns that a k-mesh, which is shifted off Γ, lacks the crystal's symmetry. For 107 bulk crystals with that warning, the HSE06 gaps were within 0.1 eV of VASP's. Its effect on the slabs is untested.", "warnings": ["Pb₂ZrTiO₆ is a small ordered cell, which stands for a crystal whose mixed atoms are usually disordered. Its gap and band edges may differ from a random one's by a few tenths of an eV.", "Nothing tests how far the two crystals would react in time, or whether this interface could be grown. Other faces, endings or oxygen contents can give very different values."], "caution": "Some of these results are doubtful; see the notes after them.", "substrate": {"formula": "Pb2ZrTiO6", "space_group": "I4mm", "lattice_lengths_A": [5.683, 5.683, 8.287], "face": "(100)", "cells_in_the_ending": 1, "outer_planes_before_relaxing": "O₂, Pb₂ZrTiO₂ at 1.5 Å, O₄ at 2.9 Å (the cut goes through a plane of O₄, and leaves it partly filled, with O₂)", "on_the_relaxed_bare_face": "each element's outermost atom lies at a depth of 0.0 Å for Pb, 0.2 Å for O, 1.7 Å for Zr and 2.1 Å for Ti", "hse06_gap_eV": 3.11, "r2scan_rvv10_gap_without_spin_orbit_coupling_eV": 2.58, "spin_orbit_coupling_included": true, "bare_ionisation_energy_eV": 6.41, "bare_electron_affinity_eV": 3.3}, "film": {"formula": "MoP", "space_group": "P-6m2", "lattice_lengths_A": [3.229, 3.229, 3.18], "face": "(10-10)", "cells_in_the_ending": 1, "outer_planes_before_relaxing": "P, Mo at 0.9 Å, P at 2.8 Å", "on_the_relaxed_bare_face": "each element's outermost atom lies at a depth of 0.0 Å for P and 1.0 Å for Mo", "note": "The lattice lengths are the unstrained crystal's, and the bare levels the strained film's.", "bare_work_function_eV": 5.42}, "fit": "9 cells of MoP(10-10) on 2 of Pb₂ZrTiO₆(100), with [1-219] along [011], in 94.2 Å² and 230 atoms; the film is strained by +4.1% and −2.1% in the plane and −0.1% along its normal", "values": {"electron_barrier_eV": 0.32, "hole_barrier_eV": 2.79, "work_of_separation_J_per_m2": 0.87, "shortest_distance_across_A": 1.6, "interface_dipole_eV": 1.79}, "standard_errors": {}, "definitions": {"electron_barrier_eV": "The substrate's conduction edge less the Fermi level.", "hole_barrier_eV": "The Fermi level less the substrate's valence edge.", "work_of_separation_J_per_m2": "The energy to part the interface into two relaxed slabs, with the film still strained.", "shortest_distance_across_A": "The shortest distance between an atom of the substrate and one of the film.", "interface_dipole_eV": "How far joining raises the film's levels against the substrate's, from where a common vacuum level puts them."}, "search": ["the learned potential PET-MAD, with D3's dispersion, relaxed 32 placings, and has a work of separation of 1.46 J/m² for this one, against its own bare slabs", "Pb₂ZrTiO₆ ends, before relaxing and in one cell of its face, in O₂, Pb₂ZrTiO₂ at 1.5 Å, O₄ at 2.9 Å (the cut goes through a plane of O₄, and leaves it partly filled, with O₂)", "MoP ends, before relaxing and in one cell of its face, in P, Mo at 0.9 Å, P at 2.8 Å", "Pb₂ZrTiO₆'s indices are on its ordered cell's axes, and its (100) is the (110) face of its parent perovskite"], "other_endings": [], "bonding": "shortest distance across 1.60 Å (P–O, the film's atom first); contacts within 1.17 times their covalent radii and 0.7 Å of both atoms' shortest: P–O 3.2 per nm² at 1.60–1.63 Å, P–Pb 3.2 per nm² at 2.72–2.89 Å, P–Zr 2.1 per nm² at 2.85–3.01 Å", "structure": {"cell_A": [[5.683, 8.287, 0.0], [-5.683, 8.287, 0.0], [0.0, 0.0, 46.08]], "symbols": "O O Pb Pb Zr Ti O O O O O O Pb Pb Zr Ti O O O O O O Pb Pb Zr Ti O O O O O O Pb Pb Zr Ti O O O O O O Pb Pb Zr Ti O O O O O O Pb Pb Zr Ti O O O O O O Pb Pb Zr Ti O O O O O O Pb Pb Zr Ti O O O O O O Pb Pb Zr Ti O O O O O O Pb Pb Zr Ti O O O O O O Pb Pb Zr Ti O O O O O O Pb Pb Zr Ti O O O O O O Pb Pb Zr Ti O O O O O O Pb Pb Zr Ti O O O O Mo P Mo P Mo P Mo P Mo P Mo P Mo P Mo P Mo P Mo P Mo P Mo P Mo P Mo P Mo P Mo P Mo P Mo P Mo P Mo P Mo P Mo P Mo P Mo P Mo P Mo P Mo P Mo P Mo P Mo P Mo P Mo P Mo P Mo P Mo P Mo P Mo P Mo P Mo P Mo P Mo P Mo P Mo P Mo P Mo P", "substrate_atoms": 140, "positions_from_the_learned_potential_A": [[1.81, 6.65, 6.61], [-1.33, 10.69, 6.57], [-2.9, 8.49, 7.57], [-2.56, 12.51, 7.29], [0.25, 14.78, 7.74], [-0.09, 10.62, 7.83], [-0.2, 4.53, 7.7], [0.29, 8.75, 7.8], [-1.11, 10.74, 9.32], [1.73, 2.71, 8.68], [1.28, 6.54, 9.38], [4.04, 6.8, 8.94], [-0.1, 12.59, 10.63], [0.16, 8.4, 10.58], [-2.87, 10.69, 10.43], [2.92, 6.5, 10.43], [-3.03, 8.72, 10.4], [3.03, 4.66, 10.51], [1.46, 6.78, 11.88], [4.22, 6.78, 11.88], [-1.38, 10.92, 11.96], [1.38, 2.64, 11.96], [-2.84, 8.36, 13.34], [2.84, 4.21, 13.34], [-0.0, 14.78, 13.34], [-0.0, 10.65, 13.34], [0.0, 4.54, 13.34], [-0.0, 8.82, 13.34], [-1.38, 10.92, 14.72], [1.38, 2.64, 14.72], [1.46, 6.78, 14.81], [4.22, 6.78, 14.81], [-0.0, 12.5, 16.19], [-0.0, 8.36, 16.19], [-2.84, 10.63, 16.19], [2.84, 6.51, 16.19], [-2.84, 8.68, 16.19], [2.84, 4.67, 16.19], [1.46, 6.78, 17.56], [4.22, 6.78, 17.56], [-1.38, 10.92, 17.65], [1.38, 2.64, 17.65], [-2.84, 8.36, 19.03], [2.84, 4.21, 19.03], [-0.0, 14.78, 19.03], [-0.0, 10.65, 19.03], [0.0, 4.54, 19.03], [-0.0, 8.82, 19.03], [-1.38, 10.92, 20.41], [1.38, 2.64, 20.41], [1.38, 6.74, 20.53], [4.08, 6.75, 20.33], [0.08, 12.63, 21.76], [0.31, 8.46, 21.9], [-2.78, 10.6, 21.87], [2.86, 6.47, 21.88], [-2.87, 8.62, 21.83], [2.72, 4.61, 21.88], [1.46, 6.8, 23.19], [4.44, 6.62, 22.88], [-1.49, 10.7, 23.49], [1.3, 2.29, 23.23], [-2.92, 8.46, 24.69], [2.79, 4.3, 25.0], [-0.37, 14.79, 24.76], [-0.05, 2.31, 24.42], [0.39, 4.57, 24.4], [0.04, 8.78, 24.69], [0.56, 2.56, 26.15], [3.4, 6.52, 25.35], [-3.87, 6.65, 6.61], [-1.33, 2.4, 6.57], [2.78, 8.49, 7.57], [-2.56, 4.22, 7.29], [0.25, 6.49, 7.74], [-0.09, 2.33, 7.83], [-0.2, 12.82, 7.7], [0.29, 0.46, 7.8], [-1.11, 2.46, 9.32], [1.73, 11.0, 8.68], [-4.41, 6.54, 9.38], [-1.64, 6.8, 8.94], [-0.1, 4.3, 10.63], [-5.52, 8.4, 10.58], [2.81, 10.69, 10.43], [-2.76, 6.5, 10.43], [2.65, 8.72, 10.4], [-2.65, 4.66, 10.51], [-4.22, 6.78, 11.88], [-1.46, 6.78, 11.88], [-1.38, 2.64, 11.96], [1.38, 10.92, 11.96], [2.84, 8.36, 13.34], [-2.84, 4.21, 13.34], [-0.0, 6.49, 13.34], [-0.0, 2.36, 13.34], [0.0, 12.82, 13.34], [-0.0, 0.53, 13.34], [-1.38, 2.64, 14.72], [1.38, 10.92, 14.72], [-4.22, 6.78, 14.81], [-1.46, 6.78, 14.81], [-0.0, 4.21, 16.19], [-0.0, 0.07, 16.19], [2.84, 10.63, 16.19], [-2.84, 6.51, 16.19], [2.84, 8.68, 16.19], [-2.84, 4.67, 16.19], [-4.22, 6.78, 17.56], [-1.46, 6.78, 17.56], [-1.38, 2.64, 17.65], [1.38, 10.92, 17.65], [2.84, 8.36, 19.03], [-2.84, 4.21, 19.03], [-0.0, 6.49, 19.03], [-0.0, 2.36, 19.03], [0.0, 12.82, 19.03], [-0.0, 0.53, 19.03], [-1.38, 2.64, 20.41], [1.38, 10.92, 20.41], [-4.37, 6.71, 20.66], [-1.56, 6.65, 20.49], [0.24, 4.39, 21.77], [-0.01, 0.05, 21.83], [2.88, 10.7, 21.85], [-2.79, 6.58, 21.88], [2.8, 8.73, 21.81], [-3.02, 4.7, 21.96], [-4.19, 6.81, 23.61], [-1.5, 6.7, 23.39], [-1.6, 2.73, 23.54], [1.26, 10.85, 23.25], [2.81, 8.72, 25.06], [-3.14, 4.61, 24.51], [0.04, 6.49, 24.68], [0.02, 10.62, 24.59], [-0.18, 12.81, 24.63], [5.34, 8.76, 24.63], [1.45, 11.2, 25.98], [-1.49, 5.74, 26.03], [1.29, 9.45, 39.51], [-0.92, 9.91, 38.85], [0.34, 10.83, 36.94], [-1.87, 11.29, 36.02], [1.28, 9.45, 34.15], [-0.93, 9.91, 33.23], [0.34, 10.83, 31.36], [-1.86, 11.29, 30.47], [-0.62, 12.22, 28.63], [-0.94, 9.98, 27.5], [3.18, 6.68, 39.51], [0.97, 7.14, 38.85], [2.23, 8.07, 36.94], [0.02, 8.53, 36.02], [3.18, 6.69, 34.15], [0.97, 7.15, 33.23], [2.23, 8.07, 31.36], [0.02, 8.53, 30.46], [1.27, 9.4, 28.64], [0.92, 7.13, 27.5], [-0.61, 12.21, 39.51], [2.87, 4.38, 38.85], [-1.56, 13.59, 36.94], [1.92, 5.76, 36.02], [-0.61, 12.21, 34.15], [2.86, 4.38, 33.23], [-1.56, 13.6, 31.36], [1.92, 5.79, 30.46], [3.17, 6.7, 28.63], [2.84, 4.36, 27.73], [-1.24, 7.6, 39.51], [-3.45, 8.06, 38.85], [-2.19, 8.99, 36.94], [-4.4, 9.45, 36.02], [-1.24, 7.61, 34.15], [-3.45, 8.07, 33.23], [-2.19, 8.99, 31.36], [-4.4, 9.44, 30.48], [-3.1, 10.34, 28.67], [-3.49, 8.03, 27.59], [0.66, 4.84, 39.51], [-1.55, 5.3, 38.85], [-0.29, 6.22, 36.94], [-2.5, 6.68, 36.02], [0.65, 4.85, 34.15], [-1.56, 5.3, 33.23], [-0.3, 6.24, 31.36], [-2.51, 6.68, 30.43], [-1.26, 7.68, 28.63], [-1.51, 5.41, 27.62], [-3.13, 10.37, 39.51], [0.34, 2.54, 38.85], [1.6, 3.46, 36.94], [-0.61, 3.92, 36.02], [-3.14, 10.37, 34.15], [0.34, 2.54, 33.23], [1.6, 3.46, 31.37], [-0.61, 3.93, 30.46], [0.65, 4.88, 28.66], [0.35, 2.56, 27.74], [-1.87, 3.0, 39.51], [1.6, 11.75, 38.85], [-2.82, 4.38, 36.94], [0.65, 13.13, 36.02], [-1.87, 3.0, 34.15], [1.6, 11.75, 33.23], [-2.82, 4.39, 31.35], [0.65, 13.13, 30.44], [-3.75, 5.71, 28.59], [1.53, 11.62, 27.57], [0.03, 0.24, 39.51], [3.5, 8.99, 38.85], [-0.92, 1.62, 36.94], [2.55, 10.37, 36.02], [0.02, 0.24, 34.15], [3.49, 8.99, 33.23], [-0.93, 1.63, 31.36], [2.54, 10.37, 30.44], [-1.9, 3.05, 28.62], [3.52, 9.03, 27.68], [-3.76, 5.76, 39.51], [-0.29, 14.51, 38.85], [-4.71, 7.15, 36.94], [4.44, 7.61, 36.02], [-3.77, 5.77, 34.15], [-0.29, 14.51, 33.23], [-4.71, 7.14, 31.36], [4.44, 7.6, 30.45], [0.03, 0.24, 28.65], [-0.23, 14.54, 27.58]], "relaxed_positions_A": [[1.81, 6.65, 6.61], [-1.33, 10.69, 6.57], [-2.9, 8.49, 7.57], [-2.56, 12.51, 7.29], [0.25, 14.78, 7.74], [-0.09, 10.62, 7.83], [-0.2, 4.53, 7.7], [0.29, 8.75, 7.8], [-1.11, 10.74, 9.32], [1.73, 2.71, 8.68], [1.28, 6.54, 9.38], [4.04, 6.8, 8.94], [-0.1, 12.59, 10.63], [0.16, 8.4, 10.58], [-2.87, 10.69, 10.43], [2.92, 6.5, 10.43], [-3.03, 8.72, 10.4], [3.03, 4.66, 10.51], [1.46, 6.78, 11.88], [4.22, 6.78, 11.88], [-1.38, 10.92, 11.96], [1.38, 2.64, 11.96], [-2.84, 8.36, 13.34], [2.84, 4.21, 13.34], [0.0, 14.78, 13.34], [0.0, 10.65, 13.34], [0.0, 4.54, 13.34], [0.0, 8.82, 13.34], [-1.38, 10.92, 14.72], [1.38, 2.64, 14.72], [1.46, 6.78, 14.81], [4.22, 6.78, 14.81], [0.0, 12.5, 16.19], [0.0, 8.36, 16.19], [-2.84, 10.63, 16.19], [2.84, 6.51, 16.19], [-2.84, 8.68, 16.19], [2.84, 4.67, 16.19], [1.46, 6.78, 17.56], [4.22, 6.78, 17.56], [-1.38, 10.92, 17.65], [1.38, 2.64, 17.65], [-2.84, 8.36, 19.03], [2.84, 4.21, 19.03], [0.0, 14.78, 19.03], [0.0, 10.65, 19.03], [0.0, 4.54, 19.03], [0.0, 8.82, 19.03], [-1.38, 10.92, 20.41], [1.38, 2.64, 20.41], [1.38, 6.75, 20.52], [4.04, 6.71, 20.3], [0.07, 12.68, 21.81], [0.26, 8.45, 21.92], [-2.79, 10.61, 21.86], [2.88, 6.5, 21.87], [-2.88, 8.62, 21.81], [2.71, 4.63, 21.89], [1.44, 6.8, 23.18], [4.49, 6.61, 22.83], [-1.49, 10.73, 23.46], [1.28, 2.3, 23.22], [-2.88, 8.49, 24.79], [2.81, 4.3, 24.99], [-0.34, 14.8, 24.73], [-0.06, 2.33, 24.42], [0.38, 4.56, 24.38], [-0.0, 8.78, 24.68], [0.55, 2.52, 26.16], [3.42, 6.5, 25.26], [-3.87, 6.65, 6.61], [-1.33, 2.4, 6.57], [2.78, 8.49, 7.57], [-2.56, 4.22, 7.29], [0.25, 6.49, 7.74], [-0.09, 2.33, 7.83], [-0.2, 12.82, 7.7], [0.29, 0.46, 7.8], [-1.11, 2.46, 9.32], [1.73, 11.0, 8.68], [-4.41, 6.54, 9.38], [-1.64, 6.8, 8.94], [-0.1, 4.3, 10.63], [-5.52, 8.4, 10.58], [2.81, 10.69, 10.43], [-2.76, 6.5, 10.43], [2.65, 8.72, 10.4], [-2.65, 4.66, 10.51], [-4.22, 6.78, 11.88], [-1.46, 6.78, 11.88], [-1.38, 2.64, 11.96], [1.38, 10.92, 11.96], [2.84, 8.36, 13.34], [-2.84, 4.21, 13.34], [0.0, 6.49, 13.34], [0.0, 2.36, 13.34], [0.0, 12.82, 13.34], [0.0, 0.53, 13.34], [-1.38, 2.64, 14.72], [1.38, 10.92, 14.72], [-4.22, 6.78, 14.81], [-1.46, 6.78, 14.81], [0.0, 4.21, 16.19], [0.0, 0.07, 16.19], [2.84, 10.63, 16.19], [-2.84, 6.51, 16.19], [2.84, 8.68, 16.19], [-2.84, 4.67, 16.19], [-4.22, 6.78, 17.56], [-1.46, 6.78, 17.56], [-1.38, 2.64, 17.65], [1.38, 10.92, 17.65], [2.84, 8.36, 19.03], [-2.84, 4.21, 19.03], [0.0, 6.49, 19.03], [0.0, 2.36, 19.03], [0.0, 12.82, 19.03], [0.0, 0.53, 19.03], [-1.38, 2.64, 20.41], [1.38, 10.92, 20.41], [-4.37, 6.7, 20.65], [-1.57, 6.67, 20.48], [0.26, 4.45, 21.84], [0.07, 0.09, 21.88], [2.89, 10.68, 21.84], [-2.81, 6.58, 21.9], [2.81, 8.7, 21.81], [-3.03, 4.7, 21.98], [-4.17, 6.84, 23.56], [-1.46, 6.69, 23.37], [-1.62, 2.75, 23.55], [1.25, 10.82, 23.22], [2.81, 8.69, 25.05], [-3.11, 4.6, 24.54], [0.05, 6.5, 24.69], [0.03, 10.64, 24.55], [-0.14, 12.82, 24.55], [5.34, 8.76, 24.56], [1.42, 11.17, 25.97], [-1.47, 5.77, 26.03], [1.27, 9.45, 39.53], [-0.94, 9.91, 38.86], [0.32, 10.83, 36.95], [-1.89, 11.29, 36.03], [1.26, 9.45, 34.16], [-0.95, 9.91, 33.24], [0.32, 10.82, 31.37], [-1.89, 11.28, 30.49], [-0.63, 12.19, 28.62], [-0.98, 9.93, 27.52], [3.16, 6.68, 39.53], [0.95, 7.14, 38.86], [2.21, 8.07, 36.95], [0.0, 8.53, 36.03], [3.16, 6.69, 34.16], [0.95, 7.14, 33.24], [2.21, 8.07, 31.37], [-0.01, 8.52, 30.46], [1.25, 9.42, 28.62], [0.95, 7.15, 27.5], [-0.63, 12.21, 39.53], [2.85, 4.38, 38.86], [-1.58, 13.59, 36.95], [1.9, 5.76, 36.03], [-0.63, 12.21, 34.16], [2.84, 4.38, 33.24], [-1.57, 13.59, 31.37], [1.9, 5.78, 30.48], [3.16, 6.69, 28.62], [2.85, 4.37, 27.73], [-1.26, 7.6, 39.53], [-3.47, 8.06, 38.86], [-2.21, 8.99, 36.95], [-4.42, 9.45, 36.03], [-1.26, 7.61, 34.16], [-3.47, 8.07, 33.24], [-2.21, 8.98, 31.38], [-4.43, 9.43, 30.48], [-3.12, 10.33, 28.65], [-3.49, 8.01, 27.57], [0.64, 4.84, 39.53], [-1.57, 5.3, 38.86], [-0.31, 6.22, 36.95], [-2.53, 6.68, 36.03], [0.63, 4.84, 34.16], [-1.58, 5.3, 33.24], [-0.32, 6.23, 31.37], [-2.53, 6.68, 30.44], [-1.27, 7.66, 28.61], [-1.54, 5.38, 27.6], [-3.15, 10.37, 39.53], [0.32, 2.54, 38.86], [1.58, 3.46, 36.95], [-0.63, 3.92, 36.03], [-3.16, 10.37, 34.16], [0.32, 2.54, 33.24], [1.58, 3.46, 31.37], [-0.64, 3.93, 30.46], [0.64, 4.88, 28.63], [0.32, 2.56, 27.74], [-1.89, 3.0, 39.53], [1.58, 11.75, 38.86], [-2.84, 4.38, 36.95], [0.63, 13.13, 36.03], [-1.89, 3.0, 34.16], [1.58, 11.75, 33.24], [-2.84, 4.38, 31.36], [0.64, 13.12, 30.44], [-3.77, 5.71, 28.57], [1.52, 11.64, 27.53], [0.01, 0.24, 39.53], [3.48, 8.98, 38.86], [-0.94, 1.62, 36.95], [2.53, 10.37, 36.03], [0.0, 0.24, 34.16], [3.47, 8.99, 33.24], [-0.95, 1.63, 31.37], [2.53, 10.38, 30.45], [-1.93, 3.06, 28.59], [3.49, 9.01, 27.66], [-3.78, 5.76, 39.53], [-0.31, 14.51, 38.86], [-4.73, 7.14, 36.95], [4.42, 7.6, 36.03], [-3.79, 5.77, 34.16], [-0.31, 14.51, 33.24], [-4.73, 7.14, 31.37], [4.42, 7.61, 30.47], [0.02, 0.2, 28.62], [-0.27, 14.5, 27.56]], "largest_force_eV_per_A": 0.032}, "notes_on_the_results": {"warnings": ["Pb₂ZrTiO₆'s bare levels, and so the dipole, are those of its partly filled plane, and may be far from a real surface's. So may the line-up, where the crystals hardly bond.", "The joined cell has rearranged, moving an atom of O in Pb₂ZrTiO₆ by 1.2 Å, and another search could end elsewhere.", "Alone, the slab of Pb₂ZrTiO₆ has rearranged, moving an atom of O by 2.7 Å. Its bare levels are that slab's, and the work is measured against it.", "The method joins the film to the table's slab again only where under 0.5 J/m² of work is left, so this joined cell is the search's own, and may not be the lowest. A lower one would have a higher work, and could have another line-up and dipole.", "The comparison with measurements had each search's own bare slabs and joined cell, so it doesn't test a work that is found this way.", "The comparison with measurements had no search of the whole zone, and took every spin–orbit shift from r²SCAN, so it doesn't test how the edges of Pb₂ZrTiO₆ are found here."]}, "run_times": ["structure search with the learned potential PET-MAD and D3 (230 atoms): 701 s on 16 vCPUs (AMD EPYC).", "r²SCAN+rVV10 potentials and edges of a bulk crystal in our DFT code (10 atoms): 7 s on 16 vCPUs (AMD EPYC).", "HSE06 band edges of a bulk crystal in our DFT code (10 atoms): 39 s on 16 vCPUs (Intel Xeon).", "r²SCAN+rVV10 relaxation of a slab in our DFT code, 3 runs (90 to 230 atoms): 57 to 844 s each on 16 vCPUs (AMD EPYC, Intel Xeon).", "r²SCAN+rVV10 single point of a slab in our DFT code (230 atoms): 741 s on 60 vCPUs (Intel Xeon).", "r²SCAN+rVV10 single point of a slab in our DFT code, 2 runs (90 to 140 atoms): 56 to 253 s each on 16 vCPUs (AMD EPYC, Intel Xeon).", "r²SCAN+rVV10 single point of the table's slab in our DFT code (140 atoms): 273 s on 16 vCPUs (AMD EPYC).", "HSE06 band edges of Pb₂ZrTiO₆, at listed points and over the zone, in our DFT code (10 atoms): 21 s on 16 vCPUs (AMD EPYC).", "HSE06 band edges of Pb₂ZrTiO₆ over the zone, without and with spin–orbit coupling, each started from r²SCAN, in our DFT code (10 atoms): 351 s on 16 vCPUs (Intel Xeon)."]}